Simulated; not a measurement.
{"series": "Adsorption of TiCl4 on α-Al₂O₃(0001)", "what_changes": "how the surface is ended", "about": "These values are gathered from the members' own records, and the series may have further members that aren't given here. A pair of members is compared in the methods that have both. The methods disagree on it if two put it in opposite orders, each by more than any stated margin, and it's otherwise too close to tell if one is within that margin. Signs are counted likewise. A percentage is null where the mean size is within the margin. Agreement between methods doesn't show that they're right.", "quantities": [{"quantity": "adsorption energy, in eV", "methods_and_checks": ["Plane-wave PAW DFT, with one adsorbate in a periodic slab's cell. A learned potential proposed the poses, r²SCAN+rVV10 relaxed the best, and the other functionals took its lowest structure, which they relaxed again on metals and left as it was elsewhere, so another form may be lower in them. Each value is for the lowest structure found in which the adsorbate stays whole, counted from the clean slab and the free adsorbate, and is negative for binding. A member that reacted in every start, or in effect in its lowest structure, is missing. Reactions weren't searched for and no barrier was calculated, so a member with no remark on a lower product may be only metastable too. Members can also differ in their cell, as each one's coverage shows, and unlike surfaces in their slab's thickness and in how fully they're ended."], "members": [{"member": "bare α-Al₂O₃(0001)", "note": "0.7 per nm²; Ti bonded to the surface's O at 1.96 Å, with 2 Ti–Cl bonds much stretched; its class is unchecked against measurements; its own record has a doubt", "r²SCAN+rVV10": -3.48, "rev-vdW-DF2": -3.15, "RPBE-D3": -3.04, "HSE06-D3": -3.72, "ωB97M-V": -3.47}, {"member": "chlorinated α-Al₂O₃(0001), with 5.1 terminal Cl and 5.1 bridging OH per nm²", "note": "0.7 per nm²; no bond to the surface; its class is unchecked against measurements", "r²SCAN+rVV10": -0.26, "rev-vdW-DF2": -0.22, "RPBE-D3": -0.27, "HSE06-D3": -0.37, "ωB97M-V": -0.28}, {"member": "fluorinated α-Al₂O₃(0001), with 15.3 bridging F per nm²", "note": "0.7 per nm²; no bond to the surface; its class is unchecked against measurements", "r²SCAN+rVV10": -0.34, "rev-vdW-DF2": -0.29, "RPBE-D3": -0.37, "HSE06-D3": -0.51, "ωB97M-V": -0.37}, {"member": "fluorinated α-Al₂O₃(0001), with 5.1 terminal F and 5.1 bridging F per nm²", "note": "0.7 per nm²; Ti bonded to the surface's F at 2.03 Å; its class is unchecked against measurements", "r²SCAN+rVV10": -0.87, "rev-vdW-DF2": -0.66, "RPBE-D3": -0.54, "HSE06-D3": -0.92, "ωB97M-V": -0.84}, {"member": "hydroxylated α-Al₂O₃(0001), with 15.3 bridging OH per nm²", "note": "0.7 per nm²; Ti bonded to the surface's O at 2.11 Å, hydrogen-bonded; its class is unchecked against measurements", "r²SCAN+rVV10": -1.43, "rev-vdW-DF2": -1.22, "RPBE-D3": -1.16, "HSE06-D3": -1.68, "ωB97M-V": -1.47}, {"member": "hydroxylated α-Al₂O₃(0001), with 5.1 terminal OH and 5.1 bridging OH per nm²", "note": "0.7 per nm²; Ti bonded to the surface's O at 2.27 Å, hydrogen-bonded, with 1 O–H bond of the slab opened; its class is unchecked against measurements", "r²SCAN+rVV10": -1.23, "rev-vdW-DF2": -0.95, "RPBE-D3": -0.87, "HSE06-D3": -1.29, "ωB97M-V": -1.24}], "agreement": {"margin": 0.05, "all methods": {"on_each_member's_sign": {"agree": 6, "disagree": 0}, "on_each_pair's_order": {"agree": 15, "disagree": 0}}, "rev-vdW-DF2 against r²SCAN+rVV10": {"on_each_member's_sign": {"agree": 6, "disagree": 0}, "on_each_pair's_order": {"agree": 15, "disagree": 0}, "mean_difference": 0.187, "mean_absolute_difference_as_percent_of_the_mean_size": 14.7, "mean_absolute_difference_in_changes_between_members_as_percent_of_their_mean_size": 10.8}, "RPBE-D3 against r²SCAN+rVV10": {"on_each_member's_sign": {"agree": 6, "disagree": 0}, "on_each_pair's_order": {"agree": 15, "disagree": 0}, "mean_difference": 0.227, "mean_absolute_difference_as_percent_of_the_mean_size": 18.9, "mean_absolute_difference_in_changes_between_members_as_percent_of_their_mean_size": 17.8}, "HSE06-D3 against r²SCAN+rVV10": {"on_each_member's_sign": {"agree": 6, "disagree": 0}, "on_each_pair's_order": {"agree": 15, "disagree": 0}, "mean_difference": -0.147, "mean_absolute_difference_as_percent_of_the_mean_size": 11.6, "mean_absolute_difference_in_changes_between_members_as_percent_of_their_mean_size": 8.1}, "ωB97M-V against r²SCAN+rVV10": {"on_each_member's_sign": {"agree": 6, "disagree": 0}, "on_each_pair's_order": {"agree": 15, "disagree": 0}, "mean_difference": -0.01, "mean_absolute_difference_as_percent_of_the_mean_size": 1.8, "mean_absolute_difference_in_changes_between_members_as_percent_of_their_mean_size": 2.4}}}]}